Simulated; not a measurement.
{"formula": "Cs2SrAs2O7", "space_group": "C2/c", "property": "Bader charges", "method": {"name": "r²SCAN, with Bader's analysis of the density", "program": "our DFT code", "known_error": "In our tests on over 100 crystals, our DFT code's and VASP's mean charges of an element differed by 0.01 e in the median, and by about 0.3 e at most, in perchlorates, where our DFT code's match a calculation with all the electrons."}, "notes": ["A Bader charge is not an oxidation state: in a salt it's usually smaller, and in an alloy it also counts how the atoms share the space.", "Our own script averages the atoms' charges, and gives any maximum of the density on a bond between two like atoms of a non-metal or metalloid to those atoms.", "The remaining notes are on the crystal's structure and ground state.", "The gap in r²SCAN is typically 20 to 30% too narrow, by our tests."], "structure": {"cell": {"a": 10.864, "b": 6.21, "c": 13.988, "beta": 106.67}, "sites": [["Cs", "8f", 0.1481, 0.2186, 0.6696], ["Sr", "4c", 0.25, 0.25, 0], ["As", "8f", 0.0332, 0.2751, 0.3707], ["O", "4e", 0, 0.1539, 0.25], ["O", "8f", 0.1084, 0.4913, 0.8675], ["O", "8f", 0.1122, 0.3057, 0.1125], ["O", "8f", 0.1226, 0.0828, 0.4401]], "relaxed_in": "r²SCAN", "starting_structure": "a guess, made by putting other elements into another crystal's structure, and relaxing or resizing it with learned potentials"}, "values": {"mean_charges_e": {"Cs": 0.88, "Sr": 1.7, "As": 2.78, "O": -1.29}, "mean_basin_volumes_Å3": {"Cs": 34.2, "Sr": 17.6, "As": 8.0, "O": 17.7}}, "ground_state": {"method": "r²SCAN", "program": "our DFT code", "energy_above_hull_meV_per_atom": 0, "magnetic_order": "none"}, "run_times": {"this_property": ["Our DFT code, r²SCAN single point with Bader charges (24 atoms, 100 k-points): 15 s on 16 vCPUs (Intel Xeon)."]}}